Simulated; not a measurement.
{"formula": "Y6Ru5Zn", "space_group": "Immm", "property": "Bader charges", "method": {"name": "r²SCAN, with Bader's analysis of the density", "program": "our DFT code", "known_error": "In our tests on over 100 crystals, our DFT code's and VASP's mean charges of an element differed by 0.01 e in the median, and by about 0.3 e at most, in perchlorates, where our DFT code's match a calculation with all the electrons."}, "notes": ["Sites are numbered by element in the order of the structure's list, and are given only where an element's atoms differ by 0.05 e or more.", "A Bader charge is not an oxidation state: in a salt it's usually smaller, and in an alloy it also counts how the atoms share the space.", "Our own script averages the atoms' charges, and gives any maximum of the density on a bond between two like atoms of a non-metal or metalloid to those atoms.", "Electrons between the atoms, as in an electride, count as an atom's unless the density has a maximum there."], "values": {"mean_charges_e": {"Y": 1.5, "Ru": -1.62, "Zn": -0.92}, "charges_of_unlike_sites_e": {"Ru1": -1.66, "Ru2": -1.56, "Ru3": -1.67}, "mean_basin_volumes_Å3": {"Y": 14.8, "Ru": 25.8, "Zn": 21.8}}, "structure": {"cell": {"a": 4.84, "b": 6.851, "c": 14.434}, "sites": [["Y", "4g", 0, 0.2405, 0], ["Y", "8l", 0, 0.2547, 0.3297], ["Ru", "2b", 0, 0.5, 0.5], ["Ru", "4i", 0, 0, 0.1663], ["Ru", "4j", 0.5, 0, 0.3354], ["Zn", "2c", 0.5, 0.5, 0]], "relaxed_in": "r²SCAN", "starting_structure": "a guess, made by putting other elements into another crystal's structure, and relaxing or resizing it with learned potentials"}, "ground_state": {"method": "r²SCAN", "program": "our DFT code", "energy_above_hull_meV_per_atom": 5, "magnetic_order": "none"}, "run_times": {"this_property": ["Our DFT code, r²SCAN single point with Bader charges (12 atoms, 432 k-points): 15 s on 16 vCPUs (AMD EPYC)."]}}